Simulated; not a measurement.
{"material": "P6₃/mmc Ta₂GaC(0001) on C2/m As₂Te₃(100)", "family": "metals on semiconductors and insulators", "design": {"substrate": "As2Te3", "film": "Ta2GaC", "fit": 1}, "method": "One abrupt interface between two stoichiometric slabs in vacuum, at 0 K, with the film strained to the substrate. Indices are on the axes of each space group's standard setting. Each crystal was relaxed beforehand in r²SCAN+rVV10 in VASP. The learned potential PET-MAD ranked its faces and endings, and with D3 chose the arrangement, and but for magnetic metals and some other magnets set the film's thinning and inner displacements and each slab's far face, which DFT holds as they are. r²SCAN+rVV10 in our DFT code (PAW, 480 eV, dipole correction) relaxed up to 6 Å on each side of the interface, and the same atoms of each slab alone, for up to three pairs of endings. The values are those of the pair with the highest work of separation less the cost of its two cuts, which is the potential's less what the bare slabs gain in DFT. Band edges are those of the unstrained bulk crystals in HSE06, plus any spin–orbit shift from r²SCAN in VASP, lined up by the atoms' potentials in each slab's middle, and followed to the interface along any field there.", "check_against_measurements": {"summary": "The barriers were compared with published measurements on 249 pairs, whatever face was measured and with a pair's two barriers related by its measured gap, and were 0.45 eV off for electrons and 0.53 for holes (root mean square), with the largest misses on wide gaps. Their differences between two substrates under one metal beat predicting none, though for electrons only narrowly without the gaps of over 5 eV, but those between two metals on one substrate didn't: they were 0.44 eV off against 0.38, though 70% of those measured at 0.2 eV or more had the right sign. The works were compared with those of 62 pairs, mostly from liquid drops on ceramics or glass and then raised by 28% (the median by which the solid metals' calculated surface energies exceed their liquids' measured surface tensions), and were 0.76 J/m² too high on average, most of all on nitrides, SiC and diamond, and their differences were worse than predicting none (1.04 against 0.54 J/m²). The dipole is unchecked. Where two metals' barriers were calculated to differ by 0.65 eV or more, the measured difference was typically a third of that, so a ranking of metals is the calculation's, and may not hold in real contacts. The 25 electron barriers that were calculated at 0.6 eV or less, with 1.5 eV or more for holes, were 0.5 eV too low on average. About a fifth of the library was added after this comparison: most of its magnets, ordered alloys and semimetals, every crystal of over 24 atoms, and those with Pr, Nd or a noble gas. Eleven electron barriers with those metals, seven of them Cr's, were then 0.77 eV off, or 0.43 without Cr on BN, which was 2.2 eV too low. Three more were stopped unfinished.", "properties": {"electron barrier": {"bar": "missed, with an error in a change of substrate of 0.63 eV, against a bar of 0.40 and 1.31 for predicting no change", "least_change_taken_as_resolved": "0.65 eV"}, "hole barrier": {"bar": "missed, with an error in a change of substrate of 0.80 eV, against a bar of 0.40 and 1.71 for predicting no change", "least_change_taken_as_resolved": "0.8 eV"}}, "failed": {"a barrier's change between two metals on one substrate": "an error of 0.44 eV, against a bar of 0.40 and 0.38 for predicting no change", "work of separation": "an error in a change of 1.04 J/m², against a bar of 0.45 and 0.54 for predicting no change"}}, "known_limit": "Against measurements of liquid metals on crystals with a gap, this method's works of separation did worse than predicting no change. They are those of ideal, clean faces, and can be many times the measured ones, above all on diamond, SiC and nitrides. Our DFT code often warns that a k-mesh, which is shifted off Γ, lacks the crystal's symmetry. For 107 bulk crystals with that warning, the HSE06 gaps were within 0.1 eV of VASP's. Its effect on the slabs is untested.", "warnings": ["Spin–orbit coupling may close or invert As₂Te₃'s gap, which these edges don't allow for, so they may be out by a few tenths of an eV.", "Nothing tests how far the two crystals would react in time, or whether this interface could be grown. Other faces, endings or oxygen contents can give very different values."], "caution": "Some of these results are doubtful; see the notes after them.", "substrate": {"formula": "As2Te3", "space_group": "C2/m", "lattice_lengths_A": [14.653, 4.022, 10.022], "face": "(100)", "cells_in_the_ending": 1, "outer_planes_before_relaxing": "Te, AsTe at 1.3 Å, AsTe at 2.6 Å", "on_the_relaxed_bare_face": "each element's outermost atom lies at a depth of 0.0 Å for Te and 1.2 Å for As", "hse06_gap_eV": 0.67, "r2scan_rvv10_gap_without_spin_orbit_coupling_eV": 0.57, "spin_orbit_coupling_included": true, "bare_ionisation_energy_eV": 4.88, "bare_electron_affinity_eV": 4.22}, "film": {"formula": "Ta2GaC", "space_group": "P6_3/mmc", "lattice_lengths_A": [3.097, 3.097, 13.534], "face": "(0001)", "cells_in_the_ending": 1, "outer_planes_before_relaxing": "Ta, C at 1.2 Å, Ta at 2.5 Å", "on_the_relaxed_bare_face": "each element's outermost atom lies at a depth of 0.0 Å for Ta, 1.2 Å for C and 4.6 Å for Ga", "note": "The lattice lengths are the unstrained crystal's, and the bare levels the strained film's.", "bare_work_function_eV": 5.11}, "fit": "10 cells of Ta₂GaC(0001) on 2 of As₂Te₃(100), with [5-4-10] along [010], in 80.6 Å² and 160 atoms; the film is strained by +1.4% and −4.3% in the plane and +1.3% along its normal", "values": {"electron_barrier_eV": 0.34, "hole_barrier_eV": 0.32, "work_of_separation_J_per_m2": 3.1, "shortest_distance_across_A": 2.52, "interface_dipole_eV": 0.54}, "standard_errors": {}, "definitions": {"electron_barrier_eV": "The substrate's conduction edge less the Fermi level.", "hole_barrier_eV": "The Fermi level less the substrate's valence edge.", "work_of_separation_J_per_m2": "The energy to part the interface into two relaxed slabs, with the film still strained.", "shortest_distance_across_A": "The shortest distance between an atom of the substrate and one of the film.", "interface_dipole_eV": "How far joining raises the film's levels against the substrate's, from where a common vacuum level puts them."}, "search": ["the learned potential PET-MAD, with D3's dispersion, relaxed 32 placings of 2 pairs of endings, and has a work of separation of 3.20 J/m² for this one", "As₂Te₃ ends, before relaxing and in one cell of its face, in Te, AsTe at 1.3 Å, AsTe at 2.6 Å", "Ta₂GaC ends, before relaxing and in one cell of its face, in Ta, C at 1.2 Å, Ta at 2.5 Å"], "other_endings": [], "bonding": "shortest distance across 2.52 Å (Ta–As, the film's atom first); contacts within 1.17 times their covalent radii and 0.7 Å of both atoms' shortest: Ta–As 7.4 per nm² at 2.52–2.77 Å, Ta–Te 14.9 per nm² at 2.68–3.23 Å", "structure": {"cell_A": [[-8.043, 0.0, 0.0], [-4.022, -10.022, 0.0], [0.0, 0.0, 56.0]], "symbols": "Te As Te As Te Te As Te As Te Te As Te As Te Te As Te As Te Te As Te As Te Te As Te As Te Te As Te As Te Te As Te As Te Te As Te As Te Te As Te As Te Te As Te As Te Te As Te As Te Te As Te As Te Te As Te As Te Te As Te As Te Te As Te As Te Ga Ta C Ta Ga Ta C Ta Ga Ta C Ta Ga Ta C Ta Ga Ta C Ta Ga Ta C Ta Ga Ta C Ta Ga Ta C Ta Ga Ta C Ta Ga Ta C Ta Ga Ta C Ta Ga Ta C Ta Ga Ta C Ta Ga Ta C Ta Ga Ta C Ta Ga Ta C Ta Ga Ta C Ta Ga Ta C Ta Ga Ta C Ta Ga Ta C Ta", "substrate_atoms": 80, "positions_from_the_learned_potential_A": [[-6.03, -4.89, 6.95], [-8.04, -3.52, 8.15], [-4.03, -8.19, 8.36], [-6.04, -6.54, 9.49], [-6.04, -1.24, 9.8], [-4.02, -4.66, 10.51], [-8.05, -9.42, 10.83], [-6.04, -7.76, 11.95], [-6.03, -2.47, 12.12], [-8.04, -1.06, 13.33], [-4.02, -5.41, 14.32], [-6.03, -4.0, 15.53], [-6.03, -8.72, 15.7], [-4.02, -7.07, 16.81], [-4.02, -1.84, 17.08], [-6.03, -5.22, 17.87], [-6.03, -10.01, 18.14], [-4.02, -8.36, 19.25], [-4.02, -3.06, 19.42], [-6.03, -1.66, 20.63], [-6.03, -6.0, 21.62], [-8.04, -4.59, 22.83], [-4.02, -9.32, 23.01], [-6.03, -7.67, 24.11], [-6.03, -2.43, 24.38], [-4.02, -5.81, 25.17], [-8.04, -0.58, 25.44], [-6.03, -8.95, 26.55], [-6.03, -3.65, 26.73], [-8.04, -2.25, 27.93], [-4.02, -6.59, 28.93], [-5.62, -5.03, 30.46], [-6.06, -9.88, 30.08], [-4.07, -8.58, 31.37], [-3.99, -3.37, 31.87], [-5.99, -6.6, 32.55], [-5.71, -1.4, 32.24], [-11.6, -9.95, 35.32], [-3.03, -6.7, 35.49], [-5.82, -3.06, 35.35], [-2.01, -4.89, 6.95], [-4.02, -3.52, 8.15], [-8.05, -8.19, 8.36], [-10.06, -6.54, 9.49], [-2.02, -1.24, 9.8], [-8.05, -4.66, 10.51], [-4.03, -9.42, 10.83], [-10.06, -7.76, 11.95], [-2.01, -2.47, 12.12], [-4.02, -1.06, 13.33], [-8.04, -5.41, 14.32], [-2.01, -4.0, 15.53], [-10.05, -8.72, 15.7], [-8.04, -7.07, 16.81], [-8.04, -1.84, 17.08], [-10.05, -5.22, 17.87], [-10.05, -10.01, 18.14], [-8.04, -8.36, 19.25], [-8.04, -3.06, 19.42], [-2.01, -1.66, 20.63], [-10.05, -6.0, 21.62], [-4.02, -4.59, 22.83], [-8.04, -9.32, 23.01], [-10.05, -7.67, 24.11], [-2.01, -2.43, 24.38], [-8.04, -5.81, 25.17], [-4.02, -0.58, 25.44], [-10.05, -8.95, 26.55], [-2.01, -3.65, 26.73], [-4.02, -2.25, 27.93], [-8.04, -6.59, 28.93], [-10.04, -5.2, 29.97], [-10.05, -9.99, 30.05], [-8.02, -7.98, 31.21], [-8.01, -2.7, 32.19], [-10.02, -6.28, 32.4], [-1.32, -0.49, 32.53], [-8.0, -8.97, 35.26], [-7.67, -5.67, 35.49], [-2.28, -3.31, 35.29], [-7.56, -2.65, 49.05], [-6.5, -1.32, 46.89], [-5.82, -2.97, 45.63], [-7.56, -2.62, 44.35], [-6.47, -1.23, 42.19], [-7.56, -2.61, 40.04], [-5.81, -2.97, 38.83], [-6.51, -1.37, 37.52], [-1.93, -0.65, 49.05], [-4.89, -9.33, 46.89], [-8.23, -0.96, 45.63], [-1.93, -0.62, 44.35], [-4.86, -9.25, 42.19], [-1.93, -0.62, 40.06], [-8.22, -0.93, 38.8], [-4.93, -9.34, 37.57], [-4.74, -1.65, 49.05], [-3.68, -0.31, 46.89], [-3.01, -1.96, 45.63], [-4.75, -1.62, 44.35], [-3.65, -0.23, 42.19], [-4.74, -1.61, 40.04], [-2.98, -2.0, 38.8], [-3.69, -0.33, 37.57], [-5.55, -7.66, 49.05], [-4.49, -6.33, 46.89], [-3.81, -7.98, 45.63], [-5.55, -7.63, 44.35], [-4.46, -6.24, 42.19], [-5.56, -7.63, 40.03], [-3.81, -7.98, 38.72], [-4.49, -6.33, 37.52], [-8.36, -8.67, 49.05], [-7.3, -7.33, 46.89], [-6.62, -8.98, 45.63], [-8.36, -8.64, 44.35], [-7.27, -7.25, 42.19], [-8.4, -8.61, 40.01], [-6.66, -9.0, 38.8], [-7.3, -7.32, 37.5], [-11.18, -9.67, 49.05], [-10.12, -8.33, 46.89], [-9.44, -9.98, 45.63], [-11.18, -9.64, 44.35], [-10.09, -8.25, 42.19], [-11.16, -9.6, 40.02], [-9.45, -9.99, 38.73], [-10.12, -8.37, 37.35], [-7.96, -5.66, 49.05], [-6.9, -4.32, 46.89], [-6.22, -5.97, 45.63], [-7.96, -5.63, 44.35], [-6.87, -4.24, 42.19], [-8.01, -5.64, 40.01], [-6.24, -5.98, 38.79], [-6.89, -4.33, 37.58], [-2.73, -6.66, 49.05], [-9.71, -5.32, 46.89], [-9.04, -6.98, 45.63], [-2.73, -6.63, 44.35], [-9.68, -5.24, 42.19], [-2.72, -6.64, 39.98], [-9.06, -6.98, 38.67], [-9.7, -5.31, 37.35], [-2.33, -3.65, 49.05], [-1.27, -2.32, 46.89], [-8.64, -3.97, 45.63], [-2.33, -3.62, 44.35], [-1.24, -2.24, 42.19], [-2.33, -3.66, 40.04], [-8.66, -3.97, 38.74], [-1.27, -2.29, 37.57], [-5.14, -4.66, 49.05], [-4.08, -3.32, 46.89], [-3.41, -4.97, 45.63], [-5.15, -4.63, 44.35], [-4.05, -3.24, 42.19], [-5.14, -4.64, 40.03], [-3.39, -4.99, 38.71], [-4.1, -3.31, 37.53]], "relaxed_positions_A": [[-6.03, -4.89, 6.95], [-8.04, -3.52, 8.15], [-4.03, -8.19, 8.36], [-6.04, -6.54, 9.49], [-6.04, -1.24, 9.8], [-4.02, -4.66, 10.51], [-8.05, -9.42, 10.83], [-6.04, -7.76, 11.95], [-6.03, -2.47, 12.12], [-8.04, -1.06, 13.33], [-4.02, -5.41, 14.32], [-6.03, -4.0, 15.53], [-6.03, -8.72, 15.7], [-4.02, -7.07, 16.81], [-4.02, -1.84, 17.08], [-6.03, -5.22, 17.87], [-6.03, -10.01, 18.14], [-4.02, -8.36, 19.25], [-4.02, -3.06, 19.42], [-6.03, -1.66, 20.63], [-6.03, -6.0, 21.62], [-8.04, -4.59, 22.83], [-4.02, -9.32, 23.01], [-6.03, -7.67, 24.11], [-6.03, -2.43, 24.38], [-4.02, -5.81, 25.17], [-8.04, -0.58, 25.44], [-6.03, -8.95, 26.55], [-6.03, -3.65, 26.73], [-8.04, -2.25, 27.93], [-4.02, -6.59, 28.93], [-5.64, -5.04, 30.46], [-6.1, -9.91, 30.05], [-4.1, -8.59, 31.32], [-4.01, -3.37, 31.88], [-5.98, -6.64, 32.51], [-5.71, -1.36, 32.21], [-11.78, -10.13, 35.43], [-3.03, -6.71, 35.62], [-5.75, -3.06, 35.4], [-2.01, -4.89, 6.95], [-4.02, -3.52, 8.15], [-8.05, -8.19, 8.36], [-10.06, -6.54, 9.49], [-2.02, -1.24, 9.8], [-8.05, -4.66, 10.51], [-4.03, -9.42, 10.83], [-10.06, -7.76, 11.95], [-2.01, -2.47, 12.12], [-4.02, -1.06, 13.33], [-8.04, -5.41, 14.32], [-2.01, -4.0, 15.53], [-10.05, -8.72, 15.7], [-8.04, -7.07, 16.81], [-8.04, -1.84, 17.08], [-10.05, -5.22, 17.87], [-10.05, -10.01, 18.14], [-8.04, -8.36, 19.25], [-8.04, -3.06, 19.42], [-2.01, -1.66, 20.63], [-10.05, -6.0, 21.62], [-4.02, -4.59, 22.83], [-8.04, -9.32, 23.01], [-10.05, -7.67, 24.11], [-2.01, -2.43, 24.38], [-8.04, -5.81, 25.17], [-4.02, -0.58, 25.44], [-10.05, -8.95, 26.55], [-2.01, -3.65, 26.73], [-4.02, -2.25, 27.93], [-8.04, -6.59, 28.93], [-10.06, -5.19, 29.99], [-10.05, -10.02, 29.99], [-8.03, -7.99, 31.17], [-7.99, -2.64, 32.19], [-10.02, -6.31, 32.36], [-1.37, -0.48, 32.53], [-8.13, -8.95, 35.38], [-7.73, -5.71, 35.6], [-2.25, -3.34, 35.38], [-7.53, -2.65, 49.15], [-6.47, -1.31, 46.99], [-5.8, -2.96, 45.73], [-7.54, -2.62, 44.45], [-6.44, -1.23, 42.28], [-7.53, -2.59, 40.11], [-5.78, -2.97, 38.89], [-6.46, -1.38, 37.56], [-1.9, -0.64, 49.15], [-4.86, -9.33, 46.99], [-8.21, -0.96, 45.73], [-1.91, -0.61, 44.45], [-4.83, -9.25, 42.28], [-1.89, -0.62, 40.14], [-8.19, -0.93, 38.87], [-4.93, -9.29, 37.69], [-4.72, -1.65, 49.15], [-3.66, -0.31, 46.99], [-2.98, -1.96, 45.73], [-4.72, -1.62, 44.45], [-3.63, -0.23, 42.28], [-4.72, -1.61, 40.12], [-2.96, -1.98, 38.87], [-3.65, -0.31, 37.67], [-5.52, -7.66, 49.15], [-4.46, -6.32, 46.99], [-3.79, -7.98, 45.73], [-5.53, -7.63, 44.45], [-4.43, -6.24, 42.28], [-5.55, -7.61, 40.13], [-3.79, -7.96, 38.84], [-4.49, -6.34, 37.64], [-8.34, -8.66, 49.15], [-7.28, -7.33, 46.99], [-6.6, -8.98, 45.73], [-8.34, -8.63, 44.45], [-7.25, -7.24, 42.28], [-8.36, -8.62, 40.09], [-6.64, -8.99, 38.89], [-7.27, -7.31, 37.59], [-11.15, -9.66, 49.15], [-10.09, -8.33, 46.99], [-9.42, -9.98, 45.73], [-11.16, -9.63, 44.45], [-10.06, -8.25, 42.28], [-11.13, -9.61, 40.09], [-9.42, -9.99, 38.81], [-10.11, -8.34, 37.53], [-7.94, -5.66, 49.15], [-6.88, -4.32, 46.99], [-6.2, -5.97, 45.73], [-7.94, -5.63, 44.45], [-6.84, -4.24, 42.28], [-7.98, -5.61, 40.08], [-6.23, -5.95, 38.89], [-6.87, -4.3, 37.65], [-2.71, -6.66, 49.15], [-9.69, -5.32, 46.99], [-9.01, -6.97, 45.73], [-2.71, -6.63, 44.45], [-9.66, -5.24, 42.28], [-2.71, -6.62, 40.07], [-9.03, -6.98, 38.78], [-9.68, -5.3, 37.52], [-2.31, -3.65, 49.15], [-1.25, -2.31, 46.99], [-8.61, -3.97, 45.73], [-2.31, -3.62, 44.45], [-1.21, -2.23, 42.28], [-2.29, -3.63, 40.09], [-8.62, -3.94, 38.81], [-1.23, -2.24, 37.62], [-5.12, -4.65, 49.15], [-4.06, -3.32, 46.99], [-3.38, -4.97, 45.73], [-5.12, -4.62, 44.45], [-4.03, -3.24, 42.28], [-5.12, -4.62, 40.12], [-3.39, -4.97, 38.82], [-4.06, -3.31, 37.61]], "largest_force_eV_per_A": 0.043}, "notes_on_the_results": {"warnings": ["The joined cell has rearranged, moving an atom of As in As₂Te₃ by 3.1 Å, and another search could end elsewhere.", "The crystals have begun to react or mix, and the values include that. These atoms have lost at least half of their shortest bonds to their own crystal, and are bonded to the other: 1 As of As₂Te₃ (from Te to Ta) and 2 Te of As₂Te₃ (from As to Ta)."]}, "run_times": ["structure search with the learned potential PET-MAD and D3 (160 atoms): 252 s on 16 vCPUs (Intel Xeon).", "r²SCAN+rVV10 potentials and edges of a bulk crystal in our DFT code (10 atoms): 6 s on 16 vCPUs (AMD EPYC).", "HSE06 band edges of a bulk crystal in our DFT code (10 atoms): 19 s on 16 vCPUs (AMD EPYC).", "r²SCAN+rVV10 relaxation of a slab in our DFT code, 3 runs (80 to 160 atoms): 87 to 1,540 s each on 16 vCPUs (Intel Xeon).", "r²SCAN+rVV10 single point of a slab in our DFT code (160 atoms): 523 s on 60 vCPUs (Intel Xeon).", "r²SCAN+rVV10 single point of a slab in our DFT code, 2 runs (80 atoms): 117 to 142 s each on 16 vCPUs (Intel Xeon)."]}